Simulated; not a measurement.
{"series": "Wet etching by HF with H₃O⁺, with 3 further water molecules: Ga(OH)₂(H₂O) bound to a metal through O", "what_changes": "the group that leaves", "about": "These values are gathered from the members' own records, and the series may have further members that aren't given here. A pair of members is compared in the methods that have both. The methods disagree on it if two put it in opposite orders, each by more than any stated margin, and it's otherwise too close to tell if one is within that margin. Signs are counted likewise. A percentage is null where the mean size is within the margin. Agreement between methods doesn't show that they're right.", "quantities": [{"quantity": "the free-energy barrier at 25 °C, in kJ/mol, as the largest rise from the separate reactants, their complex or an intermediate", "methods_and_checks": ["Each cluster is a free molecule, whose name gives the bond that breaks after a dash, or as atoms 1 and 2 of its SMILES, and one step's rate isn't a film's etch rate. The functionals' values are def2-TZVPD single points by PySCF 2.15.1, in SMD water unless another continuum is named, on B3LYP-D4's structures, which a learned potential proposed, and with B3LYP-D4's vibrations. Any CCSD(T) is Psi4 1.11's DLPNO, with MP2's correction to the basis limit and ωB97M-V's solvation. The separate reactants are the cluster alone, and the etchant with its waters, each at 1 mol/L but for water, which is pure. Every method's barrier is along the path whose top is the lowest found by ωB97M-V, though it may start from a minimum beside that path, and every method's highest free energy is on that same path, which needn't be the lowest by the other methods. These calculations missed their check against measurements. ωB97M-V's barriers are 13 kJ/mol (17%) off on average for molecules in water, and order 49 of 53 clearly different pairs rightly, but its differences are about as far off as the measured ones are large. Against films' etch rates it's 27 kJ/mol (30%) off for Si, Ge and their compounds, and 44 (54%) too low for metals' oxides. It orders only 24 of 35 clear pairs of films rightly, and wrongly makes nitride faster than silica in dilute HF, and Ge slower than Si in H₂O₂.", "A metal starts with at most four neighbours here, fewer than it has in many solids, and so may react far more easily than its film. Its levels include its uptake of water, which is taken to be fast, so they aren't like for like with a nonmetal's. It can take up only the case's own few waters, which it shares with any second metal, so it may still have too few.", "The etchant's parts start together, and the cost of bringing them together from a dilute bath is left out."], "members": [{"member": "Ga(OH)₂(H₂O)–OIn(OH)₂(H₂O)", "note": "Binding first. Its zero leaves out the coming together of HF and H₃O⁺ from a dilute bath, whose free energy is +21 kJ/mol by ωB97M-V at 1 mol/L, from three waters round each. The cluster's form has OH(Ga) and OH(Ga)(In) in place of the named form's O(Ga)(In) and OH₂(Ga), since none was found that is clearly lower by ωB97M-V.", "ωB97M-V": 29.1, "PBE0-D3(BJ)": 35.0, "r²SCAN-D4": 30.9, "LC-ωPBE-D3(BJ)": 32.5, "ωB97M-V in C-PCM": 37.5}, {"member": "Ga(OH)₂(H₂O)–OGa(OH)₂(H₂O)", "note": "Binding first. Its zero leaves out the coming together of HF and H₃O⁺ from a dilute bath, whose free energy is +21 kJ/mol by ωB97M-V at 1 mol/L, from three waters round each. The cluster's form has OH(Ga) and OH(Ga)(Ga) in place of the named form's O(Ga)(Ga) and OH₂(Ga), since none was found that is clearly lower by ωB97M-V.", "ωB97M-V": 51.1, "PBE0-D3(BJ)": 46.2, "r²SCAN-D4": 48.5, "LC-ωPBE-D3(BJ)": 49.4, "ωB97M-V in C-PCM": 60.8}, {"member": "Ga(OH)₂(H₂O)–OZn(OH)(H₂O)₂", "note": "Binding first. Its zero leaves out the coming together of HF and H₃O⁺ from a dilute bath, whose free energy is +21 kJ/mol by ωB97M-V at 1 mol/L, from three waters round each. The cluster's form has OH(Ga) and OH(Ga)(Zn) in place of the named form's O(Ga)(Zn) and OH₂(Ga), since none was found that is clearly lower by ωB97M-V. Its record lists a doubt.", "ωB97M-V": 53.6, "PBE0-D3(BJ)": 46.7, "r²SCAN-D4": 34.1, "LC-ωPBE-D3(BJ)": 48.0, "ωB97M-V in C-PCM": 56.9}, {"member": "Ga(OH)₂(H₂O)–OSn(OH)₃", "note": "Binding first. Its zero leaves out the coming together of HF and H₃O⁺ from a dilute bath, whose free energy is +21 kJ/mol by ωB97M-V at 1 mol/L, from three waters round each.", "ωB97M-V": 54.2, "PBE0-D3(BJ)": 45.7, "r²SCAN-D4": 48.4, "LC-ωPBE-D3(BJ)": 49.9, "ωB97M-V in C-PCM": 57.7}], "agreement": {"margin": 4.0, "all methods": {"on_each_member's_sign": {"agree": 4, "disagree": 0}, "on_each_pair's_order": {"agree": 2, "disagree": 0, "too_close_to_tell": 4}}, "PBE0-D3(BJ) against ωB97M-V": {"on_each_member's_sign": {"agree": 4, "disagree": 0}, "on_each_pair's_order": {"agree": 3, "disagree": 0, "too_close_to_tell": 3}, "mean_difference": -3.6, "mean_absolute_difference_as_percent_of_the_mean_size": 13.9, "mean_absolute_difference_in_changes_between_members_as_percent_of_their_mean_size": 58.1}, "r²SCAN-D4 against ωB97M-V": {"on_each_member's_sign": {"agree": 4, "disagree": 0}, "on_each_pair's_order": {"agree": 2, "disagree": 0, "too_close_to_tell": 4}, "mean_difference": -6.53, "mean_absolute_difference_as_percent_of_the_mean_size": 15.8, "mean_absolute_difference_in_changes_between_members_as_percent_of_their_mean_size": 86.2}, "LC-ωPBE-D3(BJ) against ωB97M-V": {"on_each_member's_sign": {"agree": 4, "disagree": 0}, "on_each_pair's_order": {"agree": 3, "disagree": 0, "too_close_to_tell": 3}, "mean_difference": -2.05, "mean_absolute_difference_as_percent_of_the_mean_size": 8.0, "mean_absolute_difference_in_changes_between_members_as_percent_of_their_mean_size": 38.0}, "ωB97M-V in C-PCM against ωB97M-V": {"on_each_member's_sign": {"agree": 4, "disagree": 0}, "on_each_pair's_order": {"agree": 3, "disagree": 0, "too_close_to_tell": 3}, "mean_difference": 6.22, "mean_absolute_difference_as_percent_of_the_mean_size": 13.2, "mean_absolute_difference_in_changes_between_members_as_percent_of_their_mean_size": 31.0}}}, {"quantity": "the path's highest free energy above the separate reactants at 25 °C, in kJ/mol", "methods_and_checks": ["Each cluster is a free molecule, whose name gives the bond that breaks after a dash, or as atoms 1 and 2 of its SMILES, and one step's rate isn't a film's etch rate. The functionals' values are def2-TZVPD single points by PySCF 2.15.1, in SMD water unless another continuum is named, on B3LYP-D4's structures, which a learned potential proposed, and with B3LYP-D4's vibrations. Any CCSD(T) is Psi4 1.11's DLPNO, with MP2's correction to the basis limit and ωB97M-V's solvation. The separate reactants are the cluster alone, and the etchant with its waters, each at 1 mol/L but for water, which is pure. Every method's barrier is along the path whose top is the lowest found by ωB97M-V, though it may start from a minimum beside that path, and every method's highest free energy is on that same path, which needn't be the lowest by the other methods. These calculations missed their check against measurements. ωB97M-V's barriers are 13 kJ/mol (17%) off on average for molecules in water, and order 49 of 53 clearly different pairs rightly, but its differences are about as far off as the measured ones are large. Against films' etch rates it's 27 kJ/mol (30%) off for Si, Ge and their compounds, and 44 (54%) too low for metals' oxides. It orders only 24 of 35 clear pairs of films rightly, and wrongly makes nitride faster than silica in dilute HF, and Ge slower than Si in H₂O₂.", "A metal starts with at most four neighbours here, fewer than it has in many solids, and so may react far more easily than its film. Its levels include its uptake of water, which is taken to be fast, so they aren't like for like with a nonmetal's. It can take up only the case's own few waters, which it shares with any second metal, so it may still have too few.", "The etchant's parts start together, and the cost of bringing them together from a dilute bath is left out."], "members": [{"member": "Ga(OH)₂(H₂O)–OIn(OH)₂(H₂O)", "ωB97M-V": -91.4, "PBE0-D3(BJ)": -70.9, "r²SCAN-D4": -86.8, "LC-ωPBE-D3(BJ)": -79.5, "ωB97M-V in C-PCM": -100.6}, {"member": "Ga(OH)₂(H₂O)–OGa(OH)₂(H₂O)", "ωB97M-V": -37.3, "PBE0-D3(BJ)": -20.4, "r²SCAN-D4": -39.2, "LC-ωPBE-D3(BJ)": -25.1, "ωB97M-V in C-PCM": -46.7}, {"member": "Ga(OH)₂(H₂O)–OZn(OH)(H₂O)₂", "ωB97M-V": -51.5, "PBE0-D3(BJ)": -38.2, "r²SCAN-D4": -54.8, "LC-ωPBE-D3(BJ)": -38.3, "ωB97M-V in C-PCM": -69.7}, {"member": "Ga(OH)₂(H₂O)–OSn(OH)₃", "ωB97M-V": -83.2, "PBE0-D3(BJ)": -59.7, "r²SCAN-D4": -86.9, "LC-ωPBE-D3(BJ)": -70.9, "ωB97M-V in C-PCM": -96.0}], "agreement": {"margin": 4.0, "all methods": {"on_each_member's_sign": {"agree": 4, "disagree": 0}, "on_each_pair's_order": {"agree": 5, "disagree": 0, "too_close_to_tell": 1}}, "PBE0-D3(BJ) against ωB97M-V": {"on_each_member's_sign": {"agree": 4, "disagree": 0}, "on_each_pair's_order": {"agree": 6, "disagree": 0}, "mean_difference": 18.5, "mean_absolute_difference_as_percent_of_the_mean_size": 28.2, "mean_absolute_difference_in_changes_between_members_as_percent_of_their_mean_size": 17.6}, "r²SCAN-D4 against ωB97M-V": {"on_each_member's_sign": {"agree": 4, "disagree": 0}, "on_each_pair's_order": {"agree": 5, "disagree": 0, "too_close_to_tell": 1}, "mean_difference": -1.07, "mean_absolute_difference_as_percent_of_the_mean_size": 5.1, "mean_absolute_difference_in_changes_between_members_as_percent_of_their_mean_size": 13.6}, "LC-ωPBE-D3(BJ) against ωB97M-V": {"on_each_member's_sign": {"agree": 4, "disagree": 0}, "on_each_pair's_order": {"agree": 6, "disagree": 0}, "mean_difference": 12.4, "mean_absolute_difference_as_percent_of_the_mean_size": 18.8, "mean_absolute_difference_in_changes_between_members_as_percent_of_their_mean_size": 2.1}, "ωB97M-V in C-PCM against ωB97M-V": {"on_each_member's_sign": {"agree": 4, "disagree": 0}, "on_each_pair's_order": {"agree": 6, "disagree": 0}, "mean_difference": -12.4, "mean_absolute_difference_as_percent_of_the_mean_size": 18.8, "mean_absolute_difference_in_changes_between_members_as_percent_of_their_mean_size": 15.7}}}]}